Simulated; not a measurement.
{"material": "I4₁/amd YSi₂(001) on Cmcm InPO₄(010)", "family": "metals on semiconductors and insulators", "design": {"substrate": "InPO4", "film": "YSi2", "fit": 1}, "method": "One abrupt interface between two stoichiometric slabs in vacuum, at 0 K, with the film strained to the substrate. Indices are on the axes of each space group's standard setting. Each crystal was relaxed beforehand in r²SCAN+rVV10 in VASP. The learned potential PET-MAD ranked its faces and endings, and with D3 chose the arrangement, and but for magnetic metals and some other magnets set the film's thinning and inner displacements and each slab's far face, which DFT holds as they are. r²SCAN+rVV10 in our DFT code (PAW, 480 eV, dipole correction) relaxed up to 6 Å on each side of the interface, and the same atoms of each slab alone, for up to three pairs of endings. The values are those of the pair with the highest work of separation less the cost of its two cuts, which is the potential's less what the bare slabs gain in DFT. Band edges are those of the unstrained bulk crystals in HSE06, plus any spin–orbit shift from r²SCAN in VASP, lined up by the atoms' potentials in each slab's middle, and followed to the interface along any field there.", "check_against_measurements": {"summary": "The barriers were compared with published measurements on 249 pairs, whatever face was measured and with a pair's two barriers related by its measured gap, and were 0.45 eV off for electrons and 0.53 for holes (root mean square), with the largest misses on wide gaps. Their differences between two substrates under one metal beat predicting none, though for electrons only narrowly without the gaps of over 5 eV, but those between two metals on one substrate didn't: they were 0.44 eV off against 0.38, though 70% of those measured at 0.2 eV or more had the right sign. The works were compared with those of 62 pairs, mostly from liquid drops on ceramics or glass and then raised by 28% (the median by which the solid metals' calculated surface energies exceed their liquids' measured surface tensions), and were 0.76 J/m² too high on average, most of all on nitrides, SiC and diamond, and their differences were worse than predicting none (1.04 against 0.54 J/m²). The dipole is unchecked. Where two metals' barriers were calculated to differ by 0.65 eV or more, the measured difference was typically a third of that, so a ranking of metals is the calculation's, and may not hold in real contacts. The 25 electron barriers that were calculated at 0.6 eV or less, with 1.5 eV or more for holes, were 0.5 eV too low on average. About a fifth of the library was added after this comparison: most of its magnets, ordered alloys and semimetals, every crystal of over 24 atoms, and those with Pr, Nd or a noble gas. Eleven electron barriers with those metals, seven of them Cr's, were then 0.77 eV off, or 0.43 without Cr on BN, which was 2.2 eV too low. Three more were stopped unfinished.", "properties": {"electron barrier": {"bar": "missed, with an error in a change of substrate of 0.63 eV, against a bar of 0.40 and 1.31 for predicting no change", "least_change_taken_as_resolved": "0.65 eV"}, "hole barrier": {"bar": "missed, with an error in a change of substrate of 0.80 eV, against a bar of 0.40 and 1.71 for predicting no change", "least_change_taken_as_resolved": "0.8 eV"}}, "failed": {"a barrier's change between two metals on one substrate": "an error of 0.44 eV, against a bar of 0.40 and 0.38 for predicting no change", "work of separation": "an error in a change of 1.04 J/m², against a bar of 0.45 and 0.54 for predicting no change"}}, "known_limit": "Against measurements of liquid metals on crystals with a gap, this method's works of separation did worse than predicting no change. They are those of ideal, clean faces, and can be many times the measured ones, above all on diamond, SiC and nitrides.", "warnings": ["Nothing tests how far the two crystals would react in time, or whether this interface could be grown. Other faces, endings or oxygen contents can give very different values."], "caution": "Some of these results are doubtful; see the notes after them.", "substrate": {"formula": "InPO4", "space_group": "Cmcm", "lattice_lengths_A": [5.329, 7.944, 6.783], "face": "(010)", "cells_in_the_ending": 1, "outer_planes_before_relaxing": "O₂, P at 0.8 Å, In₂O₂ at 1.8 Å, O₂ at 2.2 Å", "on_the_relaxed_bare_face": "each element's outermost atom lies at a depth of 0.0 Å for O, 1.0 Å for P and 2.0 Å for In", "hse06_gap_eV": 4.53, "r2scan_rvv10_gap_without_spin_orbit_coupling_eV": 3.34, "spin_orbit_coupling_included": true, "bare_ionisation_energy_eV": 9.99, "bare_electron_affinity_eV": 5.46}, "film": {"formula": "YSi2", "space_group": "I4_1/amd", "lattice_lengths_A": [3.953, 3.953, 14.593], "face": "(001)", "cells_in_the_ending": 1, "outer_planes_before_relaxing": "Si, Y at 1.2 Å, Si at 2.4 Å", "on_the_relaxed_bare_face": "each element's outermost atom lies at a depth of 0.0 Å for Si and 1.1 Å for Y", "note": "The lattice lengths are the unstrained crystal's, and the bare levels the strained film's.", "bare_work_function_eV": 4.54}, "fit": "7 cells of YSi₂(001) on 3 of InPO₄(010), with [1-20] along [10-1], in 108.4 Å² and 264 atoms; the film is strained by +2.4% and −3.1% in the plane and +0.7% along its normal", "values": {"electron_barrier_eV": 1.11, "hole_barrier_eV": 3.41, "work_of_separation_J_per_m2": 1.57, "shortest_distance_across_A": 1.68, "interface_dipole_eV": -2.03}, "standard_errors": {}, "definitions": {"electron_barrier_eV": "The substrate's conduction edge less the Fermi level.", "hole_barrier_eV": "The Fermi level less the substrate's valence edge.", "work_of_separation_J_per_m2": "The energy to part the interface into two relaxed slabs, with the film still strained.", "shortest_distance_across_A": "The shortest distance between an atom of the substrate and one of the film.", "interface_dipole_eV": "How far joining raises the film's levels against the substrate's, from where a common vacuum level puts them."}, "search": ["the learned potential PET-MAD, with D3's dispersion, relaxed 32 placings, and has a work of separation of 1.47 J/m² for this one", "InPO₄ ends, before relaxing and in one cell of its face, in O₂, P at 0.8 Å, In₂O₂ at 1.8 Å, O₂ at 2.2 Å", "YSi₂ ends, before relaxing and in one cell of its face, in Si, Y at 1.2 Å, Si at 2.4 Å"], "other_endings": [], "bonding": "shortest distance across 1.68 Å (Si–O, the film's atom first); contacts within 1.17 times their covalent radii and 0.7 Å of both atoms' shortest: Si–O 2.8 per nm² at 1.68–1.84 Å, Y–O 3.7 per nm² at 2.20–2.50 Å, Si–In 3.7 per nm² at 2.53–2.87 Å", "structure": {"cell_A": [[5.329, 6.783, 0.0], [-10.658, 6.783, 0.0], [0.0, 0.0, 48.0]], "symbols": "O O P O O In In O O P O O O O P O O In In O O P O O O O P O O In In O O P O O O O P O O In In O O P O O O O P O O In In O O P O O O O P O O In In O O P O O O O P O O In In O O P O O O O P O O In In O O P O O O O P O O In In O O P O O O O P O O In In O O P O O O O P O O In In O O P O O O O P O O In In O O P O O O O P O O In In O O P O O O O P O O In In O O P O O O O P O O In In O O P O O Si Y Si Si Y Si Si Y Si Si Y Si Si Y Si Si Y Si Si Y Si Si Y Si Si Y Si Si Y Si Si Y Si Si Y Si Si Y Si Si Y Si Si Y Si Si Y Si Si Y Si Si Y Si Si Y Si Si Y Si Si Y Si Si Y Si Si Y Si Si Y Si Si Y Si Si Y Si Si Y Si Si Y Si", "substrate_atoms": 180, "positions_from_the_learned_potential_A": [[-1.93, 10.57, 7.1], [-7.26, 6.38, 7.1], [-7.77, 5.09, 7.73], [-4.02, 11.87, 7.99], [-6.96, 5.09, 9.1], [-5.6, 10.21, 8.64], [-5.6, 6.75, 8.64], [-1.52, 8.48, 8.85], [-4.13, 8.48, 8.79], [-2.83, 8.48, 9.73], [-2.78, 9.76, 10.52], [-2.78, 7.2, 10.53], [-5.29, 10.56, 10.68], [-5.29, 13.18, 10.68], [-5.32, 11.87, 11.44], [-6.6, 5.09, 12.35], [-4.06, 11.87, 12.35], [-2.66, 10.17, 12.58], [-2.66, 6.78, 12.58], [-4.06, 8.48, 12.82], [-1.27, 8.48, 12.82], [-5.33, 8.48, 13.73], [-5.33, 9.77, 14.51], [-5.33, 7.19, 14.51], [-2.66, 10.58, 14.62], [-7.99, 6.38, 14.62], [-2.66, 11.87, 15.41], [-3.94, 11.87, 16.32], [-6.72, 5.09, 16.32], [-5.33, 10.17, 16.56], [-5.33, 6.78, 16.56], [-1.39, 8.48, 16.79], [-3.94, 8.48, 16.79], [-2.66, 8.48, 17.7], [-2.66, 9.77, 18.49], [-2.66, 7.19, 18.49], [-5.33, 10.58, 18.6], [-5.33, 13.16, 18.6], [-5.33, 11.87, 19.38], [-6.6, 5.09, 20.29], [-4.06, 11.87, 20.29], [-2.66, 10.17, 20.53], [-2.66, 6.78, 20.53], [-4.06, 8.48, 20.76], [-1.27, 8.48, 20.76], [-5.33, 8.57, 21.68], [-5.31, 10.01, 22.23], [-5.34, 7.57, 22.82], [-2.68, 10.68, 22.62], [-7.98, 6.49, 22.6], [-7.96, 5.21, 23.38], [-3.87, 11.99, 24.35], [-6.7, 5.21, 24.31], [-5.17, 10.32, 24.22], [-5.25, 6.91, 25.01], [-1.35, 8.91, 24.73], [-3.79, 9.0, 25.28], [-2.37, 9.0, 25.88], [-2.04, 10.19, 26.75], [-2.2, 7.65, 26.74], [-7.26, 10.57, 7.1], [3.39, 6.38, 7.1], [2.89, 5.09, 7.73], [1.31, 5.08, 7.99], [3.7, 5.09, 9.1], [-0.27, 3.43, 8.64], [5.05, 6.75, 8.64], [-6.84, 8.48, 8.85], [1.2, 1.69, 8.79], [-8.16, 8.48, 9.73], [-8.11, 9.76, 10.52], [-8.11, 7.2, 10.53], [0.04, 3.78, 10.68], [0.04, 6.4, 10.68], [0.01, 5.09, 11.44], [-6.6, 11.87, 12.35], [1.27, 5.09, 12.35], [2.66, 3.39, 12.58], [-7.99, 6.78, 12.58], [1.27, 1.7, 12.82], [-6.6, 8.48, 12.82], [0.0, 1.7, 13.73], [-0.0, 2.99, 14.51], [-0.0, 0.41, 14.51], [2.66, 3.8, 14.62], [2.66, 6.38, 14.62], [2.66, 5.09, 15.41], [1.39, 5.09, 16.32], [3.94, 5.09, 16.32], [0.0, 3.39, 16.56], [0.0, 0.0, 16.56], [-6.72, 8.48, 16.79], [-9.27, 8.48, 16.79], [-7.99, 8.48, 17.7], [-7.99, 9.77, 18.49], [-7.99, 7.19, 18.49], [0.0, 3.8, 18.6], [-0.0, 6.38, 18.6], [-0.0, 5.09, 19.38], [-6.6, 11.87, 20.29], [1.27, 5.09, 20.29], [2.66, 3.39, 20.53], [-7.99, 6.78, 20.53], [1.27, 1.7, 20.76], [-6.6, 8.48, 20.76], [0.0, 1.77, 21.7], [0.01, 3.09, 22.44], [0.02, 0.57, 22.64], [2.71, 3.87, 22.57], [2.73, 6.46, 22.58], [2.74, 5.16, 23.35], [1.49, 5.22, 24.29], [4.03, 5.14, 24.26], [0.06, 3.62, 24.5], [0.0, 0.16, 24.69], [-6.54, 8.96, 25.1], [1.59, 2.11, 24.97], [-7.86, 9.07, 25.89], [2.81, 3.77, 26.46], [-7.87, 8.13, 27.08], [-1.93, 3.79, 7.1], [-1.94, 6.38, 7.1], [-2.44, 5.09, 7.73], [-4.02, 5.08, 7.99], [-1.63, 5.09, 9.1], [-0.27, 10.21, 8.64], [-0.28, 6.75, 8.64], [-1.52, 1.7, 8.85], [1.2, 8.48, 8.79], [2.5, 8.48, 9.73], [-2.78, 2.97, 10.52], [2.55, 7.2, 10.53], [-5.29, 3.78, 10.68], [-5.29, 6.4, 10.68], [-5.32, 5.09, 11.44], [-1.27, 5.09, 12.35], [-4.06, 5.09, 12.35], [-2.66, 3.39, 12.58], [2.66, 6.78, 12.58], [1.27, 8.48, 12.82], [-1.27, 1.7, 12.82], [-0.0, 8.48, 13.73], [0.0, 9.77, 14.51], [0.0, 7.19, 14.51], [-2.66, 3.8, 14.62], [-2.66, 6.38, 14.62], [-2.66, 5.09, 15.41], [-3.94, 5.09, 16.32], [-1.39, 5.09, 16.32], [-0.0, 10.17, 16.56], [0.0, 6.78, 16.56], [-1.39, 1.7, 16.79], [1.39, 8.48, 16.79], [2.66, 8.48, 17.7], [-2.66, 2.99, 18.49], [2.66, 7.19, 18.49], [-5.33, 3.8, 18.6], [-5.33, 6.38, 18.6], [-5.33, 5.09, 19.38], [-1.27, 5.09, 20.29], [-4.06, 5.09, 20.29], [-2.66, 3.39, 20.53], [2.66, 6.78, 20.53], [1.27, 8.48, 20.76], [-1.27, 1.7, 20.76], [-0.0, 8.54, 21.62], [-0.04, 9.95, 22.2], [-0.01, 7.35, 22.54], [-2.74, 3.9, 22.55], [-2.79, 6.48, 22.57], [-2.66, 5.18, 23.33], [-3.84, 5.14, 24.39], [-1.33, 5.22, 24.11], [-5.31, 3.65, 24.14], [0.06, 6.92, 24.53], [-1.47, 2.12, 24.79], [1.37, 8.82, 24.44], [-2.83, 1.98, 25.46], [-3.12, 2.94, 26.6], [2.44, 7.29, 25.97], [-8.66, 8.58, 40.9], [0.48, 4.22, 39.79], [-8.65, 8.58, 38.61], [0.11, 2.28, 37.35], [2.39, 3.73, 36.15], [0.11, 2.28, 35.03], [0.49, 4.22, 33.77], [-8.68, 8.55, 32.61], [0.43, 4.2, 31.41], [2.34, 3.75, 30.05], [0.1, 2.3, 29.11], [2.96, 6.8, 27.55], [-1.8, 2.77, 40.9], [-3.32, 5.19, 39.79], [-1.8, 2.77, 38.61], [-3.7, 3.25, 37.35], [-1.41, 4.7, 36.15], [-3.7, 3.25, 35.03], [-3.32, 5.19, 33.77], [-1.8, 2.78, 32.64], [-3.33, 5.2, 31.44], [-1.52, 4.7, 30.07], [-3.68, 3.33, 28.7], [-0.55, 6.79, 26.96], [-5.61, 3.73, 40.9], [-7.13, 6.16, 39.79], [-5.6, 3.74, 38.61], [-2.18, 11.0, 37.35], [-5.22, 5.67, 36.15], [-2.17, 11.0, 35.03], [-7.13, 6.16, 33.77], [-5.59, 3.75, 32.66], [-7.11, 6.11, 31.45], [-5.22, 5.66, 30.11], [-2.19, 11.0, 28.83], [-4.62, 9.57, 28.1], [-4.09, 11.49, 40.9], [-0.28, 0.34, 39.79], [-4.08, 11.49, 38.61], [-5.98, 11.97, 37.35], [-9.03, 6.64, 36.15], [-5.98, 11.97, 35.03], [-0.28, 0.34, 33.77], [-4.09, 11.49, 32.64], [-0.34, 0.36, 31.39], [-9.01, 6.58, 30.17], [-5.91, 11.85, 29.27], [1.7, 4.59, 27.41], [2.76, 5.67, 40.9], [1.25, 8.1, 39.79], [2.77, 5.67, 38.61], [0.87, 6.16, 37.35], [3.15, 7.61, 36.15], [0.87, 6.16, 35.03], [1.25, 8.09, 33.77], [2.75, 5.69, 32.59], [1.28, 8.24, 31.37], [3.1, 7.68, 29.91], [0.76, 6.24, 29.39], [-0.56, 4.38, 27.12], [-1.04, 6.64, 40.9], [-2.56, 9.06, 39.79], [-1.04, 6.64, 38.61], [-2.94, 7.13, 37.35], [-0.65, 8.58, 36.15], [-2.94, 7.13, 35.03], [-2.56, 9.06, 33.77], [-1.02, 6.67, 32.59], [-2.49, 9.09, 31.45], [-0.65, 8.73, 30.05], [-2.97, 7.22, 29.0], [-5.18, 5.78, 27.72], [-4.85, 7.61, 40.9], [-6.37, 10.03, 39.79], [-4.84, 7.61, 38.61], [-6.75, 8.1, 37.35], [-4.46, 9.55, 36.15], [-6.74, 8.09, 35.03], [-6.37, 10.03, 33.77], [-4.83, 7.59, 32.65], [-6.45, 9.98, 31.48], [-4.48, 9.49, 30.35], [-6.78, 8.0, 29.03], [-0.04, 0.08, 27.26]], "relaxed_positions_A": [[-1.93, 10.57, 7.1], [-7.26, 6.38, 7.1], [-7.77, 5.09, 7.73], [-4.02, 11.87, 7.99], [-6.96, 5.09, 9.1], [-5.6, 10.21, 8.64], [-5.6, 6.75, 8.64], [-1.52, 8.48, 8.85], [-4.13, 8.48, 8.79], [-2.83, 8.48, 9.73], [-2.78, 9.76, 10.52], [-2.78, 7.2, 10.53], [-5.29, 10.56, 10.68], [-5.29, 13.18, 10.68], [-5.32, 11.87, 11.44], [-6.6, 5.09, 12.35], [-4.06, 11.87, 12.35], [-2.66, 10.17, 12.58], [-2.66, 6.78, 12.58], [-4.06, 8.48, 12.82], [-1.27, 8.48, 12.82], [-5.33, 8.48, 13.73], [-5.33, 9.77, 14.51], [-5.33, 7.19, 14.51], [-2.66, 10.58, 14.62], [-7.99, 6.38, 14.62], [-2.66, 11.87, 15.41], [-3.94, 11.87, 16.32], [-6.72, 5.09, 16.32], [-5.33, 10.17, 16.56], [-5.33, 6.78, 16.56], [-1.39, 8.48, 16.79], [-3.94, 8.48, 16.79], [-2.66, 8.48, 17.7], [-2.66, 9.77, 18.49], [-2.66, 7.19, 18.49], [-5.33, 10.58, 18.6], [-5.33, 13.16, 18.6], [-5.33, 11.87, 19.38], [-6.6, 5.09, 20.29], [-4.06, 11.87, 20.29], [-2.66, 10.17, 20.53], [-2.66, 6.78, 20.53], [-4.06, 8.48, 20.76], [-1.27, 8.48, 20.76], [-5.33, 8.55, 21.7], [-5.31, 9.98, 22.26], [-5.32, 7.5, 22.78], [-2.67, 10.67, 22.59], [-7.97, 6.47, 22.57], [-7.96, 5.19, 23.37], [-3.87, 11.98, 24.34], [-6.69, 5.2, 24.29], [-5.18, 10.33, 24.27], [-5.24, 6.91, 25.06], [-1.35, 8.9, 24.76], [-3.8, 8.98, 25.29], [-2.38, 8.98, 25.89], [-2.05, 10.16, 26.78], [-2.22, 7.62, 26.74], [-7.26, 10.57, 7.1], [3.39, 6.38, 7.1], [2.89, 5.09, 7.73], [1.31, 5.08, 7.99], [3.7, 5.09, 9.1], [-0.27, 3.43, 8.64], [5.05, 6.75, 8.64], [-6.84, 8.48, 8.85], [1.2, 1.69, 8.79], [-8.16, 8.48, 9.73], [-8.11, 9.76, 10.52], [-8.11, 7.2, 10.53], [0.04, 3.78, 10.68], [0.04, 6.4, 10.68], [0.01, 5.09, 11.44], [-6.6, 11.87, 12.35], [1.27, 5.09, 12.35], [2.66, 3.39, 12.58], [-7.99, 6.78, 12.58], [1.27, 1.7, 12.82], [-6.6, 8.48, 12.82], [0.0, 1.7, 13.73], [0.0, 2.99, 14.51], [0.0, 0.41, 14.51], [2.66, 3.8, 14.62], [2.66, 6.38, 14.62], [2.66, 5.09, 15.41], [1.39, 5.09, 16.32], [3.94, 5.09, 16.32], [0.0, 3.39, 16.56], [0.0, 0.0, 16.56], [-6.72, 8.48, 16.79], [-9.27, 8.48, 16.79], [-7.99, 8.48, 17.7], [-7.99, 9.77, 18.49], [-7.99, 7.19, 18.49], [0.0, 3.8, 18.6], [0.0, 6.38, 18.6], [0.0, 5.09, 19.38], [-6.6, 11.87, 20.29], [1.27, 5.09, 20.29], [2.66, 3.39, 20.53], [-7.99, 6.78, 20.53], [1.27, 1.7, 20.76], [-6.6, 8.48, 20.76], [0.0, 1.75, 21.72], [0.01, 3.06, 22.48], [0.03, 0.52, 22.61], [2.7, 3.86, 22.55], [2.73, 6.46, 22.55], [2.74, 5.16, 23.33], [1.48, 5.21, 24.24], [4.03, 5.14, 24.22], [0.06, 3.6, 24.58], [0.03, 0.16, 24.68], [-6.55, 8.89, 25.0], [1.59, 2.02, 24.93], [-7.84, 9.0, 25.83], [2.83, 3.7, 26.36], [-7.8, 8.07, 27.02], [-1.93, 3.79, 7.1], [-1.94, 6.38, 7.1], [-2.44, 5.09, 7.73], [-4.02, 5.08, 7.99], [-1.63, 5.09, 9.1], [-0.27, 10.21, 8.64], [-0.28, 6.75, 8.64], [-1.52, 1.7, 8.85], [1.2, 8.48, 8.79], [2.5, 8.48, 9.73], [-2.78, 2.97, 10.52], [2.55, 7.2, 10.53], [-5.29, 3.78, 10.68], [-5.29, 6.4, 10.68], [-5.32, 5.09, 11.44], [-1.27, 5.09, 12.35], [-4.06, 5.09, 12.35], [-2.66, 3.39, 12.58], [2.66, 6.78, 12.58], [1.27, 8.48, 12.82], [-1.27, 1.7, 12.82], [0.0, 8.48, 13.73], [0.0, 9.77, 14.51], [0.0, 7.19, 14.51], [-2.66, 3.8, 14.62], [-2.66, 6.38, 14.62], [-2.66, 5.09, 15.41], [-3.94, 5.09, 16.32], [-1.39, 5.09, 16.32], [0.0, 10.17, 16.56], [0.0, 6.78, 16.56], [-1.39, 1.7, 16.79], [1.39, 8.48, 16.79], [2.66, 8.48, 17.7], [-2.66, 2.99, 18.49], [2.66, 7.19, 18.49], [-5.33, 3.8, 18.6], [-5.33, 6.38, 18.6], [-5.33, 5.09, 19.38], [-1.27, 5.09, 20.29], [-4.06, 5.09, 20.29], [-2.66, 3.39, 20.53], [2.66, 6.78, 20.53], [1.27, 8.48, 20.76], [-1.27, 1.7, 20.76], [-0.0, 8.54, 21.64], [-0.03, 9.93, 22.24], [-0.02, 7.32, 22.53], [-2.73, 3.89, 22.53], [-2.76, 6.47, 22.55], [-2.65, 5.17, 23.32], [-3.83, 5.13, 24.36], [-1.33, 5.21, 24.1], [-5.3, 3.64, 24.2], [0.07, 6.9, 24.54], [-1.47, 2.09, 24.77], [1.38, 8.8, 24.41], [-2.83, 1.95, 25.45], [-3.15, 2.92, 26.58], [2.43, 7.26, 25.95], [-8.71, 8.54, 40.94], [0.43, 4.18, 39.83], [-8.7, 8.54, 38.65], [0.05, 2.24, 37.39], [2.34, 3.69, 36.19], [0.05, 2.24, 35.07], [0.43, 4.18, 33.81], [-8.73, 8.51, 32.68], [0.43, 4.16, 31.4], [2.28, 3.72, 29.92], [0.03, 2.27, 29.13], [2.95, 6.76, 27.51], [-1.86, 2.72, 40.94], [-3.38, 5.14, 39.83], [-1.85, 2.72, 38.65], [-3.76, 3.21, 37.39], [-1.47, 4.66, 36.19], [-3.75, 3.21, 35.07], [-3.38, 5.14, 33.81], [-1.84, 2.76, 32.67], [-3.4, 5.17, 31.46], [-1.55, 4.68, 30.12], [-3.67, 3.33, 28.68], [-0.58, 6.83, 26.98], [-5.67, 3.69, 40.94], [-7.18, 6.11, 39.83], [-5.66, 3.69, 38.65], [-2.23, 10.96, 37.39], [-5.28, 5.63, 36.19], [-2.23, 10.96, 35.07], [-7.18, 6.11, 33.81], [-5.64, 3.7, 32.7], [-7.17, 6.08, 31.46], [-5.28, 5.62, 30.12], [-2.24, 10.96, 28.86], [-4.69, 9.56, 28.14], [-4.14, 11.44, 40.94], [-0.33, 0.3, 39.83], [-4.14, 11.44, 38.65], [-6.04, 11.93, 37.39], [-9.08, 6.6, 36.19], [-6.04, 11.93, 35.07], [-0.33, 0.3, 33.81], [-4.16, 11.46, 32.71], [-0.41, 0.34, 31.41], [-9.08, 6.56, 30.19], [-6.0, 11.83, 29.33], [1.89, 4.46, 27.54], [2.71, 5.63, 40.94], [1.19, 8.05, 39.83], [2.72, 5.63, 38.65], [0.81, 6.11, 37.39], [3.1, 7.57, 36.19], [0.82, 6.11, 35.07], [1.19, 8.05, 33.81], [2.69, 5.66, 32.65], [1.26, 8.22, 31.36], [3.05, 7.65, 29.87], [0.72, 6.22, 29.38], [-0.43, 4.38, 27.14], [-1.1, 6.6, 40.94], [-2.62, 9.02, 39.83], [-1.09, 6.6, 38.65], [-2.99, 7.08, 37.39], [-0.71, 8.54, 36.19], [-2.99, 7.08, 35.07], [-2.61, 9.02, 33.81], [-1.06, 6.64, 32.63], [-2.51, 9.05, 31.44], [-0.64, 8.7, 30.01], [-3.02, 7.21, 29.08], [-5.2, 5.82, 27.71], [-4.9, 7.57, 40.94], [-6.42, 9.99, 39.83], [-4.9, 7.57, 38.65], [-6.8, 8.05, 37.39], [-4.51, 9.51, 36.19], [-6.8, 8.05, 35.07], [-6.42, 9.99, 33.81], [-4.89, 7.56, 32.7], [-6.56, 9.98, 31.49], [-4.54, 9.48, 30.39], [-6.85, 7.99, 29.05], [-0.04, 0.03, 27.25]], "largest_force_eV_per_A": 0.047}, "notes_on_the_results": {"warnings": ["The joined cell has rearranged, moving an atom of Si in YSi₂ by 1.9 Å, and another search could end elsewhere."]}, "run_times": ["structure search with the learned potential PET-MAD and D3 (264 atoms): 872 s on 16 vCPUs (AMD EPYC).", "r²SCAN+rVV10 potentials and edges of a bulk crystal in our DFT code (12 atoms): 8 s on 16 vCPUs (AMD EPYC).", "HSE06 band edges of a bulk crystal in our DFT code (12 atoms): 18 s on 16 vCPUs (AMD EPYC).", "r²SCAN+rVV10 relaxation of a slab in our DFT code, 3 runs (84 to 264 atoms): 72 to 1,554 s each on 16 vCPUs (Intel Xeon).", "r²SCAN+rVV10 single point of a slab in our DFT code (264 atoms): 447 s on 60 vCPUs (Intel Xeon).", "r²SCAN+rVV10 single point of a slab in our DFT code, 2 runs (84 to 180 atoms): 68 to 253 s each on 16 vCPUs (Intel Xeon)."]}